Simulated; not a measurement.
{"material": "P4/mmm TiAl(110) on F-43m SiC(110)", "family": "metals on semiconductors and insulators", "design": {"substrate": "SiC", "film": "TiAl", "fit": 1}, "method": "One abrupt interface between two stoichiometric slabs in vacuum, at 0 K, with the film strained to the substrate. Each crystal was relaxed beforehand in r²SCAN+rVV10 in VASP. The learned potential PET-MAD ranked its faces and endings, and with D3 chose the arrangement, and but for a ferromagnet set the film's thinning and inner displacements and each slab's far face, which DFT holds as they are. r²SCAN+rVV10 in our DFT code (PAW, 480 eV, dipole correction) relaxed up to 6 Å on each side of the interface, and the same atoms of each slab alone, for up to three pairs of endings. The values are those of the pair with the highest work of separation less what its two cuts cost in the potential. Band edges are those of the unstrained bulk crystals in HSE06, plus any spin–orbit shift from r²SCAN in VASP, lined up by the atoms' potentials in each slab's middle, and followed to the interface along any field there.", "check_against_measurements": {"summary": "The barriers were compared with published measurements on 249 pairs, whatever face was measured and with a pair's two barriers related by its measured gap, and were 0.45 eV off for electrons and 0.53 for holes (root mean square), with the largest misses on wide gaps. Their differences between two substrates under one metal beat predicting none, though for electrons only narrowly without the gaps of over 5 eV, but those between two metals on one substrate didn't: they were 0.44 eV off against 0.38, though 70% of those measured at 0.2 eV or more had the right sign. The works were compared with those of 62 pairs, mostly from liquid drops on ceramics or glass and then raised by 28% (the median by which the solid metals' calculated surface energies exceed their liquids' measured surface tensions), and were 0.76 J/m² too high on average, most of all on nitrides, SiC and diamond, and their differences were worse than predicting none (1.04 against 0.54 J/m²). The dipole is unchecked. Where two metals' barriers were calculated to differ by 0.65 eV or more, the measured difference was typically a third of that, so a ranking of metals is the calculation's, and may not hold in real contacts. The 25 electron barriers that were calculated at 0.6 eV or less, with 1.5 eV or more for holes, were 0.5 eV too low on average. About a fifth of the library was added after this comparison: most of its magnets, ordered alloys and semimetals, every crystal of over 24 atoms, and those with Pr, Nd or a noble gas. Eleven electron barriers with those metals, seven of them Cr's, were then 0.77 eV off, or 0.43 without Cr on BN, which was 2.2 eV too low. Three more were stopped unfinished.", "properties": {"electron barrier": {"bar": "missed, with an error in a change of substrate of 0.63 eV, against a bar of 0.40 and 1.31 for predicting no change", "least_change_taken_as_resolved": "0.65 eV"}, "hole barrier": {"bar": "missed, with an error in a change of substrate of 0.80 eV, against a bar of 0.40 and 1.71 for predicting no change", "least_change_taken_as_resolved": "0.8 eV"}}, "failed": {"a barrier's change between two metals on one substrate": "an error of 0.44 eV, against a bar of 0.40 and 0.38 for predicting no change", "work of separation": "an error in a change of 1.04 J/m², against a bar of 0.45 and 0.54 for predicting no change"}}, "known_limit": "Against measurements of liquid metals on crystals with a gap, this method's works of separation did worse than predicting no change. They are those of ideal, clean faces, and can be many times the measured ones, above all on diamond, SiC and nitrides. Our DFT code often warns that a k-mesh, which is shifted off Γ, lacks the crystal's symmetry. For 107 bulk crystals with that warning, the HSE06 gaps were within 0.1 eV of VASP's. Its effect on the slabs is untested.", "warnings": ["Nothing tests whether the two crystals would react, or whether this interface could be grown. Other faces, endings or oxygen contents can give very different values."], "caution": "Some of these results are doubtful; see the notes after them.", "substrate": {"formula": "SiC", "space_group": "F-43m", "lattice_lengths_A": [4.35, 4.35, 4.35], "face": "(110)", "cells_in_the_ending": 1, "outer_planes_before_relaxing": "SiC, SiC at 1.5 Å", "hse06_gap_eV": 2.22, "spin_orbit_coupling_included": false, "bare_ionisation_energy_eV": 6.72, "bare_electron_affinity_eV": 4.49}, "film": {"formula": "TiAl", "space_group": "P4/mmm", "lattice_lengths_A": [2.806, 2.806, 4.061], "face": "(110)", "cells_in_the_ending": 1, "outer_planes_before_relaxing": "TiAl, TiAl at 2.0 Å", "bare_work_function_eV": 4.21}, "fit": "5 cells of TiAl(110) on 6 of SiC(110), with [2-21] along [001], in 80.3 Å² and 204 atoms; the film is strained by +2.3% and −2.6% in the plane and +0.1% along its normal", "values": {"electron_barrier_eV": 0.53, "hole_barrier_eV": 1.69, "work_of_separation_J_per_m2": 3.2, "shortest_distance_across_A": 2.06, "interface_dipole_eV": -0.82}, "standard_errors": {}, "definitions": {"electron_barrier_eV": "The substrate's conduction edge less the Fermi level.", "hole_barrier_eV": "The Fermi level less the substrate's valence edge.", "work_of_separation_J_per_m2": "The energy to part the interface into two relaxed slabs, with the film still strained.", "shortest_distance_across_A": "The shortest distance between an atom of the substrate and one of the film.", "interface_dipole_eV": "How far joining raises the film's levels against the substrate's, from where a common vacuum level puts them."}, "search": ["the learned potential PET-MAD, with D3's dispersion, relaxed 32 placings, and has a work of separation of 3.36 J/m² for this one", "SiC ends, before relaxing and in one cell of its face, in SiC, SiC at 1.5 Å", "TiAl ends, before relaxing and in one cell of its face, in TiAl, TiAl at 2.0 Å"], "other_endings": [], "bonding": "shortest distance across 2.06 Å (Ti–C, the film's atom first); contacts within 1.17 times their covalent radii and 0.7 Å of both atoms' shortest: Ti–C 7.5 per nm² at 2.06–2.64 Å, Al–C 3.7 per nm² at 2.07–2.19 Å, Ti–Si 8.7 per nm² at 2.38–2.99 Å, Al–Si 5.0 per nm² at 2.47–2.70 Å", "structure": {"cell_A": [[0.0, 8.701, 0.0], [-9.228, 0.0, 0.0], [0.0, 0.0, 43.2]], "symbols": "Si C Si C Si C Si C Si C Si C Si C Si C Si C Si C Si C Si C Si C Si C Si C Si C Si C Si C Si C Si C Si C Si C Si C Si C Si C Si C Si C Si C Si C Si C Si C Si C Si C Si C Si C Si C Si C Si C Si C Si C Si C Si C Si C Si C Si C Si C Si C Si C Si C Si C Si C Si C Si C Si C Si C Si C Si C Si C Si C Si C Si C Si C Si C Si C Si C Si C Si C Si C Si C Si C Si C Si C Ti Al Ti Al Ti Al Ti Al Ti Al Ti Al Ti Al Ti Al Ti Al Ti Al Ti Al Ti Al Ti Al Ti Al Ti Al Ti Al Ti Al Ti Al Ti Al Ti Al Ti Al Ti Al Ti Al Ti Al Ti Al Ti Al Ti Al Ti Al Ti Al Ti Al", "substrate_atoms": 144, "positions_from_the_learned_potential_A": [[-4.62, 1.95, 7.49], [-6.15, 1.13, 7.25], [-6.15, 0.0, 8.72], [-4.62, 3.29, 8.76], [-4.62, 2.17, 10.33], [-6.15, 1.08, 10.3], [-6.15, 0.0, 11.84], [-4.62, 3.27, 11.85], [-4.61, 2.18, 13.38], [-6.15, 1.09, 13.38], [-6.15, 0.0, 14.92], [-4.61, 3.26, 14.92], [-4.61, 2.18, 16.46], [-6.15, 1.09, 16.46], [-6.15, 0.0, 17.99], [-4.61, 3.26, 17.99], [-4.61, 2.17, 19.53], [-6.15, 1.09, 19.52], [-6.16, 0.01, 21.05], [-4.62, 3.25, 21.07], [-4.61, 2.16, 22.63], [-6.17, 1.1, 22.59], [-6.28, 8.62, 24.03], [-4.55, 3.25, 24.11], [-4.62, 6.3, 7.49], [-6.15, 5.48, 7.25], [-6.15, 4.35, 8.72], [-4.62, 7.64, 8.76], [-4.62, 6.52, 10.33], [-6.15, 5.43, 10.3], [-6.15, 4.35, 11.84], [-4.62, 7.62, 11.85], [-4.61, 6.53, 13.38], [-6.15, 5.44, 13.38], [-6.15, 4.35, 14.92], [-4.61, 7.61, 14.92], [-4.61, 6.53, 16.46], [-6.15, 5.44, 16.46], [-6.15, 4.35, 17.99], [-4.61, 7.61, 17.99], [-4.61, 6.53, 19.53], [-6.15, 5.44, 19.53], [-6.15, 4.34, 21.05], [-4.61, 7.63, 21.08], [-4.63, 6.56, 22.63], [-6.14, 5.45, 22.56], [-6.02, 4.39, 24.09], [-4.69, 7.59, 24.21], [-1.54, 1.95, 7.49], [-3.08, 1.13, 7.25], [-3.08, 0.0, 8.72], [-1.54, 3.29, 8.76], [-1.54, 2.17, 10.33], [-3.08, 1.08, 10.3], [-3.08, 0.0, 11.84], [-1.54, 3.27, 11.85], [-1.54, 2.18, 13.38], [-3.08, 1.09, 13.38], [-3.08, 0.0, 14.92], [-1.54, 3.26, 14.92], [-1.54, 2.18, 16.46], [-3.08, 1.09, 16.46], [-3.08, 0.0, 17.99], [-1.54, 3.26, 17.99], [-1.54, 2.17, 19.53], [-3.08, 1.09, 19.53], [-3.07, 0.01, 21.06], [-1.55, 3.25, 21.09], [-1.54, 2.18, 22.66], [-3.07, 1.09, 22.62], [-3.13, 8.64, 24.1], [-1.48, 3.27, 24.23], [-1.54, 6.3, 7.49], [-3.08, 5.48, 7.25], [-3.08, 4.35, 8.72], [-1.54, 7.64, 8.76], [-1.54, 6.52, 10.33], [-3.08, 5.43, 10.3], [-3.08, 4.35, 11.84], [-1.54, 7.62, 11.85], [-1.54, 6.53, 13.38], [-3.08, 5.44, 13.38], [-3.08, 4.35, 14.92], [-1.54, 7.61, 14.92], [-1.54, 6.53, 16.46], [-3.08, 5.44, 16.46], [-3.08, 4.35, 17.99], [-1.54, 7.61, 17.99], [-1.53, 6.53, 19.52], [-3.08, 5.44, 19.52], [-3.08, 4.34, 21.04], [-1.53, 7.63, 21.05], [-1.53, 6.53, 22.57], [-3.07, 5.48, 22.54], [-3.01, 4.34, 23.96], [-1.59, 7.57, 24.07], [-7.69, 1.95, 7.49], [-0.0, 1.13, 7.25], [-0.0, 0.0, 8.72], [-7.69, 3.29, 8.76], [-7.69, 2.17, 10.33], [-0.0, 1.08, 10.3], [-0.0, 0.0, 11.84], [-7.69, 3.27, 11.85], [-7.69, 2.18, 13.38], [0.0, 1.09, 13.38], [-9.23, 0.0, 14.92], [-7.69, 3.26, 14.92], [-7.69, 2.18, 16.46], [-9.23, 1.09, 16.46], [-9.23, 0.0, 17.99], [-7.69, 3.26, 17.99], [-7.69, 2.18, 19.53], [-9.23, 1.09, 19.53], [-9.22, 0.01, 21.06], [-7.69, 3.26, 21.08], [-7.67, 2.21, 22.65], [-9.22, 1.12, 22.62], [-0.07, 8.63, 24.09], [-7.63, 3.28, 24.25], [-7.69, 6.3, 7.49], [-0.0, 5.48, 7.25], [-0.0, 4.35, 8.72], [-7.69, 7.64, 8.76], [-7.69, 6.52, 10.33], [-0.0, 5.43, 10.3], [-0.0, 4.35, 11.84], [-7.69, 7.62, 11.85], [-7.69, 6.53, 13.38], [0.0, 5.44, 13.38], [-9.23, 4.35, 14.92], [-7.69, 7.61, 14.92], [-7.69, 6.53, 16.46], [-9.23, 5.44, 16.46], [-9.23, 4.35, 17.99], [-7.69, 7.61, 17.99], [-7.69, 6.53, 19.53], [-0.0, 5.44, 19.52], [-0.01, 4.33, 21.04], [-7.69, 7.61, 21.08], [-7.7, 6.5, 22.6], [-0.0, 5.43, 22.54], [-9.17, 4.37, 24.07], [-7.78, 7.5, 24.14], [-2.69, 5.47, 35.95], [-5.46, 4.61, 35.94], [-1.76, 7.22, 33.98], [-4.53, 6.35, 34.01], [-2.68, 5.47, 32.01], [-3.61, 8.09, 32.01], [-1.74, 7.21, 30.04], [-4.55, 6.34, 30.05], [-2.82, 5.48, 28.07], [-3.53, 8.09, 28.14], [-1.72, 7.34, 26.1], [-4.76, 6.23, 25.89], [-6.38, 7.21, 35.95], [-9.15, 6.35, 35.94], [-5.45, 0.26, 33.98], [-8.22, 8.09, 34.01], [-6.37, 7.21, 32.01], [-7.3, 1.12, 32.01], [-5.44, 0.25, 30.06], [-8.19, 8.08, 30.04], [-6.33, 7.19, 28.07], [-7.27, 1.12, 28.06], [-5.03, 0.18, 26.13], [-7.88, 8.19, 26.1], [-0.84, 0.25, 35.95], [-3.61, 8.09, 35.94], [-9.14, 2.0, 33.98], [-2.68, 1.13, 34.01], [-0.84, 0.25, 32.01], [-1.76, 2.86, 32.01], [-9.13, 1.99, 30.07], [-2.66, 1.13, 30.04], [-0.73, 0.29, 28.08], [-1.76, 2.88, 28.12], [-9.2, 2.1, 25.83], [-2.59, 1.17, 26.3], [-4.53, 1.99, 35.95], [-7.3, 1.13, 35.94], [-3.61, 3.74, 33.98], [-6.38, 2.87, 34.01], [-4.53, 1.99, 32.01], [-5.45, 4.61, 32.01], [-3.64, 3.74, 30.06], [-6.39, 2.87, 30.04], [-4.56, 2.01, 28.12], [-5.57, 4.58, 28.01], [-3.8, 3.63, 26.08], [-6.52, 2.62, 26.01], [-8.23, 3.73, 35.95], [-1.76, 2.87, 35.94], [-7.3, 5.48, 33.98], [-0.84, 4.61, 34.01], [-8.22, 3.73, 32.01], [-9.14, 6.35, 32.01], [-7.31, 5.47, 30.05], [-0.86, 4.61, 30.02], [-8.26, 3.69, 28.06], [-9.12, 6.36, 28.04], [-7.59, 5.39, 25.91], [-1.0, 4.64, 26.28]], "relaxed_positions_A": [[-4.62, 1.95, 7.49], [-6.15, 1.13, 7.25], [-6.15, 0.0, 8.72], [-4.62, 3.29, 8.76], [-4.62, 2.17, 10.33], [-6.15, 1.08, 10.3], [-6.15, 0.0, 11.84], [-4.62, 3.27, 11.85], [-4.61, 2.18, 13.38], [-6.15, 1.09, 13.38], [-6.15, 0.0, 14.92], [-4.61, 3.26, 14.92], [-4.61, 2.18, 16.46], [-6.15, 1.09, 16.46], [-6.15, 0.0, 17.99], [-4.61, 3.26, 17.99], [-4.61, 2.17, 19.53], [-6.15, 1.09, 19.53], [-6.16, 0.01, 21.06], [-4.62, 3.25, 21.07], [-4.61, 2.16, 22.63], [-6.17, 1.1, 22.59], [-6.27, 8.66, 24.06], [-4.56, 3.25, 24.09], [-4.62, 6.3, 7.49], [-6.15, 5.48, 7.25], [-6.15, 4.35, 8.72], [-4.62, 7.64, 8.76], [-4.62, 6.52, 10.33], [-6.15, 5.43, 10.3], [-6.15, 4.35, 11.84], [-4.62, 7.62, 11.85], [-4.61, 6.53, 13.38], [-6.15, 5.44, 13.38], [-6.15, 4.35, 14.92], [-4.61, 7.61, 14.92], [-4.61, 6.53, 16.46], [-6.15, 5.44, 16.46], [-6.15, 4.35, 17.99], [-4.61, 7.61, 17.99], [-4.61, 6.53, 19.54], [-6.15, 5.44, 19.53], [-6.15, 4.35, 21.06], [-4.61, 7.63, 21.09], [-4.63, 6.56, 22.64], [-6.14, 5.46, 22.57], [-6.01, 4.38, 24.09], [-4.69, 7.6, 24.24], [-1.54, 1.95, 7.49], [-3.08, 1.13, 7.25], [-3.08, 0.0, 8.72], [-1.54, 3.29, 8.76], [-1.54, 2.17, 10.33], [-3.08, 1.08, 10.3], [-3.08, 0.0, 11.84], [-1.54, 3.27, 11.85], [-1.54, 2.18, 13.38], [-3.08, 1.09, 13.38], [-3.08, 0.0, 14.92], [-1.54, 3.26, 14.92], [-1.54, 2.18, 16.46], [-3.08, 1.09, 16.46], [-3.08, 0.0, 17.99], [-1.54, 3.26, 17.99], [-1.54, 2.18, 19.54], [-3.08, 1.09, 19.54], [-3.06, 0.0, 21.08], [-1.55, 3.26, 21.09], [-1.54, 2.18, 22.67], [-3.08, 1.08, 22.64], [-3.11, 8.64, 24.15], [-1.49, 3.28, 24.23], [-1.54, 6.3, 7.49], [-3.08, 5.48, 7.25], [-3.08, 4.35, 8.72], [-1.54, 7.64, 8.76], [-1.54, 6.52, 10.33], [-3.08, 5.43, 10.3], [-3.08, 4.35, 11.84], [-1.54, 7.62, 11.85], [-1.54, 6.53, 13.38], [-3.08, 5.44, 13.38], [-3.08, 4.35, 14.92], [-1.54, 7.61, 14.92], [-1.54, 6.53, 16.46], [-3.08, 5.44, 16.46], [-3.08, 4.35, 17.99], [-1.54, 7.61, 17.99], [-1.54, 6.53, 19.53], [-3.08, 5.44, 19.53], [-3.09, 4.35, 21.06], [-1.53, 7.62, 21.06], [-1.52, 6.54, 22.6], [-3.08, 5.49, 22.57], [-3.03, 4.34, 23.99], [-1.57, 7.59, 24.09], [-7.69, 1.95, 7.49], [-0.0, 1.13, 7.25], [-0.0, 0.0, 8.72], [-7.69, 3.29, 8.76], [-7.69, 2.17, 10.33], [-0.0, 1.08, 10.3], [-0.0, 0.0, 11.84], [-7.69, 3.27, 11.85], [-7.69, 2.18, 13.38], [0.0, 1.09, 13.38], [-9.23, 0.0, 14.92], [-7.69, 3.26, 14.92], [-7.69, 2.18, 16.46], [-9.23, 1.09, 16.46], [-9.23, 0.0, 17.99], [-7.69, 3.26, 17.99], [-7.69, 2.18, 19.54], [-9.23, 1.09, 19.53], [-9.22, 0.02, 21.07], [-7.69, 3.27, 21.09], [-7.68, 2.21, 22.65], [-9.23, 1.13, 22.59], [-0.07, 8.72, 24.13], [-7.61, 3.28, 24.27], [-7.69, 6.3, 7.49], [-0.0, 5.48, 7.25], [-0.0, 4.35, 8.72], [-7.69, 7.64, 8.76], [-7.69, 6.52, 10.33], [-0.0, 5.43, 10.3], [-0.0, 4.35, 11.84], [-7.69, 7.62, 11.85], [-7.69, 6.53, 13.38], [0.0, 5.44, 13.38], [-9.23, 4.35, 14.92], [-7.69, 7.61, 14.92], [-7.69, 6.53, 16.46], [-9.23, 5.44, 16.46], [-9.23, 4.35, 17.99], [-7.69, 7.61, 17.99], [-7.69, 6.53, 19.54], [-0.0, 5.44, 19.53], [-0.01, 4.34, 21.06], [-7.69, 7.61, 21.08], [-7.71, 6.52, 22.63], [0.0, 5.43, 22.58], [-9.19, 4.35, 24.1], [-7.78, 7.56, 24.15], [-2.68, 5.42, 36.0], [-5.45, 4.55, 36.0], [-1.76, 7.16, 34.03], [-4.53, 6.29, 34.07], [-2.68, 5.42, 32.06], [-3.6, 8.03, 32.06], [-1.74, 7.17, 30.1], [-4.54, 6.28, 30.1], [-2.88, 5.44, 28.06], [-3.52, 8.05, 28.21], [-1.72, 7.26, 26.13], [-4.73, 6.16, 25.89], [-6.38, 7.16, 36.0], [-9.14, 6.29, 36.0], [-5.45, 0.2, 34.03], [-8.22, 8.03, 34.07], [-6.37, 7.16, 32.06], [-7.29, 1.07, 32.06], [-5.43, 0.2, 30.12], [-8.19, 8.02, 30.08], [-6.3, 7.13, 28.13], [-7.27, 1.04, 28.07], [-5.04, 0.07, 26.18], [-7.97, 8.02, 26.17], [-0.84, 0.2, 36.0], [-3.61, 8.03, 36.0], [-9.14, 1.94, 34.03], [-2.68, 1.07, 34.07], [-0.83, 0.2, 32.06], [-1.76, 2.81, 32.06], [-9.15, 1.94, 30.12], [-2.66, 1.08, 30.09], [-0.71, 0.24, 28.14], [-1.78, 2.83, 28.15], [-9.2, 2.01, 25.95], [-2.61, 1.1, 26.38], [-4.53, 1.94, 36.0], [-7.3, 1.07, 36.0], [-3.6, 3.68, 34.03], [-6.37, 2.81, 34.07], [-4.52, 1.94, 32.06], [-5.45, 4.55, 32.06], [-3.62, 3.7, 30.11], [-6.39, 2.81, 30.09], [-4.59, 1.97, 28.15], [-5.55, 4.51, 28.03], [-3.78, 3.53, 26.1], [-6.48, 2.5, 25.97], [-8.22, 3.68, 36.0], [-1.76, 2.81, 36.0], [-7.29, 5.42, 34.03], [-0.83, 4.55, 34.07], [-8.22, 3.68, 32.06], [-9.14, 6.29, 32.06], [-7.3, 5.4, 30.1], [-0.85, 4.56, 30.04], [-8.22, 3.59, 28.11], [-9.12, 6.3, 28.09], [-7.58, 5.26, 25.96], [-1.0, 4.59, 26.33]], "largest_force_eV_per_A": 0.072}, "notes_on_the_results": {"warnings": ["Alone, the slab of SiC has states deep in its gap, as a face that isn't fully reconstructed does. Its bare levels, the dipole and the work may therefore be far from a real surface's."]}, "run_times": ["structure search with the learned potential PET-MAD and D3 (204 atoms): 529 s on 16 vCPUs (AMD EPYC).", "r²SCAN+rVV10 potentials and edges of a bulk crystal in our DFT code (2 atoms): 6 s on 16 vCPUs (Intel Xeon).", "HSE06 band edges of a bulk crystal in our DFT code (2 atoms): 8 s on 16 vCPUs (Intel Xeon).", "r²SCAN+rVV10 relaxation of a slab in our DFT code, 3 runs (60 to 204 atoms): 41 to 308 s each on 16 vCPUs (AMD EPYC, Intel Xeon).", "r²SCAN+rVV10 single point of a slab in our DFT code, 3 runs (60 to 204 atoms): 44 to 219 s each on 16 vCPUs (AMD EPYC)."]}